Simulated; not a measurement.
{"formula": "RbTiSeS2", "space_group": "P-1", "property": "band gap", "method": {"name": "HSE06, without phonons or spin–orbit coupling, but for the values that name the coupling", "program": "dft", "known_error": "In our tests on 150 semiconductors to which it gave 1 to 4 eV, HSE06 missed the measured gap by 0.3 eV on average, and was up to about 1 eV too narrow in ionic ones."}, "notes": ["HSE06's band edges were sought on its k-mesh, at points where the ground state's bands lie at or near their edges, and where its own levels pointed to a narrower gap. So a place that symmetry doesn't fix is usually taken from those bands, and is only rough.", "Coordinates of k are in the reciprocal axes of the conventional cell."], "values": {"band_gap_eV": 1.55, "gap_type": "indirect", "valence_top_at": "zone-boundary point k = (0.5, −0.5, 0)", "conduction_bottom_at": "near k = (−0.56, 0.34, 0.47)", "least_direct_gap_eV": 1.61, "least_direct_gap_at": "zone-boundary point k = (0.5, −0.5, 0)", "band_gap_with_spin_orbit_eV": 1.55}, "structure": {"cell": {"a": 6.31, "b": 6.323, "c": 7.992, "alpha": 92.18, "beta": 114.09, "gamma": 111.21}, "sites": [["Rb", "2i", 0.2259, 0.1572, 0.3791], ["Ti", "2i", 0.2262, 0.5135, 0.9389], ["Se", "2i", 0.2035, 0.6186, 0.6293], ["S", "2i", 0.2225, 0.6673, 0.2056], ["S", "2i", 0.3395, 0.211, 0.9759]], "relaxed_in": "r²SCAN+rVV10", "starting_structure": "a guess, made by putting other elements into another crystal's structure, and relaxing or resizing it with learned potentials"}, "ground_state": {"method": "r²SCAN+rVV10", "program": "dft", "energy_above_hull_meV_per_atom": 12, "band_gap_eV": 0.9, "magnetic_order": "none"}, "notes_on_the_results": {"notes": ["Spin–orbit coupling doesn't change the gap in r²SCAN on this structure, and so is taken not to change HSE06's."]}, "run_times": {"this_property": ["HSE06 single point with band energies (10 atoms, 60 k-points, bands at 8 k-points): 27 s on 16 vCPUs (Intel Xeon).", "r²SCAN single point (10 atoms, 48 k-points): 21 s on 4 vCPUs (Intel Xeon).", "r²SCAN single point (10 atoms, 168 k-points): 20 s on 16 vCPUs (Intel Xeon).", "r²SCAN single point with band energies, 2 runs (10 atoms, 90 k-points): 6 s (bands at 68 k-points) and 15 s (bands at 246 k-points) on 16 vCPUs.", "r²SCAN single point with band energies (10 atoms, 90 k-points, bands at 15 k-points): 24 s on 4 vCPUs (Intel Xeon).", "r²SCAN+SOC single point with band energies (10 atoms, 60 k-points, with a search for the band edges over many further k-points): 26 s on 16 vCPUs (Intel Xeon).", "Together these used 28 vCPU-minutes.", "Of these, the runs added for a study of the band edges with spin–orbit coupling (methods run: r²SCAN, r²SCAN+SOC) used 21 vCPU-minutes.", "A calculation may also rest on runs that weren't added for it."]}}